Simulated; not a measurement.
{"material": "F-43m GaN(100) on P6₃/mmc BaAgP(10-10)", "family": "junctions of semiconductors and insulators", "design": {"substrate": "BaAgP", "film": "GaN F-43m", "fit": 1}, "method": "One abrupt interface between two stoichiometric slabs in vacuum, at 0 K, with the film strained to the substrate. Indices are on the axes of each space group's standard setting. Each crystal was relaxed beforehand in r²SCAN+rVV10 in VASP. The learned potential PET-MAD ranked its faces and endings, and with D3 chose the arrangement, and but for magnetic metals and some other magnets set the film's thinning and inner displacements and each slab's far face, which DFT holds as they are. r²SCAN+rVV10 in our DFT code (PAW, 480 eV, dipole correction) relaxed up to 6 Å on each side of the interface, and the same atoms of each slab alone, for up to three pairs of endings. The values are those of the pair with the highest work of separation less the cost of its two cuts, which is the potential's less what the bare slabs gain in DFT. Band edges are those of the unstrained bulk crystals in HSE06, plus any spin–orbit shift from r²SCAN in VASP, lined up by the atoms' potentials in each slab's middle, and followed to the interface along any field there.", "check_against_measurements": {"summary": "The valence offsets were compared with published measurements on 103 pairs, whatever face was measured, and the conduction offsets on 40, many of them derived from measured gaps. They were 0.91 and 0.93 eV off (root mean square). Half of the valence offsets were within 0.38 eV, but 19 missed by over 1 eV, and the worst by 3.9 eV. Sorted afterwards, those with a face that is said to be made neutral by a partly filled plane, or with a warning of a field, did no better than predicting no change, and those with a gap of over 6 eV were about 1.2 eV off. The work and the dipole are unchecked. About a fifth of the library was added after this comparison: most of its magnets, ordered alloys and semimetals, every crystal of over 24 atoms, and those with Pr, Nd or a noble gas.", "properties": {"valence offset": {"bar": "missed, with a mean error in a change of 0.92 eV, against a bar of 0.35 and 1.76 for predicting no change", "least_change_taken_as_resolved": "0.95 eV"}, "conduction offset": {"bar": "missed, with a mean error in a change of 0.70 eV, against a bar of 0.35 and 1.42 for predicting no change", "least_change_taken_as_resolved": "0.95 eV"}}}, "known_limit": "Our DFT code often warns that a k-mesh, which is shifted off Γ, lacks the crystal's symmetry. For 107 bulk crystals with that warning, the HSE06 gaps were within 0.1 eV of VASP's. Its effect on the slabs is untested.", "warnings": ["Nothing tests how far the two crystals would react in time, or whether this interface could be grown. Other faces, endings or oxygen contents can give very different values."], "caution": "Some of these results are doubtful; see the notes after them.", "substrate": {"formula": "BaAgP", "space_group": "P6_3/mmc", "lattice_lengths_A": [4.484, 4.484, 8.865], "face": "(10-10)", "cells_in_the_ending": 1, "outer_planes_before_relaxing": "Ag, P at 1.3 Å, Ba₂ at 2.6 Å", "on_the_relaxed_bare_face": "each element's outermost atom lies at a depth of 0.0 Å for Ag, 0.9 Å for P and 2.2 Å for Ba", "hse06_gap_eV": 0.73, "r2scan_rvv10_gap_without_spin_orbit_coupling_eV": 0.39, "spin_orbit_coupling_included": true, "bare_ionisation_energy_eV": 3.65, "bare_electron_affinity_eV": 2.92}, "film": {"formula": "GaN", "space_group": "F-43m", "lattice_lengths_A": [4.497, 4.497, 4.497], "face": "(100)", "cells_in_the_ending": 2, "outer_planes_before_relaxing": "N, Ga₂ at 1.1 Å, N₂ at 2.2 Å", "on_the_relaxed_bare_face": "each element's outermost atom lies at a depth of 0.0 Å for N and 1.2 Å for Ga", "note": "The lattice lengths are the unstrained crystal's, and the bare levels the strained film's.", "hse06_gap_eV": 3.0, "r2scan_rvv10_gap_without_spin_orbit_coupling_eV": 2.14, "spin_orbit_coupling_included": true, "bare_ionisation_energy_eV": 9.25, "bare_electron_affinity_eV": 6.25}, "fit": "4 cells of GaN(100) on 1 of BaAgP(10-10), with [010] along [1-210], in 39.7 Å² and 108 atoms; the film is strained by −0.3% and −1.4% in the plane and +1.0% along its normal", "values": {"valence_offset_eV": -2.11, "conduction_offset_eV": 0.16, "work_of_separation_J_per_m2": 2.73, "shortest_distance_across_A": 1.72, "interface_dipole_eV": 3.49, "alignment": "straddling (type I), with the lower conduction edge in BaAgP and the higher valence edge in BaAgP"}, "standard_errors": {}, "definitions": {"valence_offset_eV": "The film's valence edge less the substrate's.", "conduction_offset_eV": "The film's conduction edge less the substrate's.", "work_of_separation_J_per_m2": "The energy to part the interface into two relaxed slabs, with the film still strained.", "shortest_distance_across_A": "The shortest distance between an atom of the substrate and one of the film.", "interface_dipole_eV": "How far joining raises the film's levels against the substrate's, from where a common vacuum level puts them."}, "search": ["the learned potential PET-MAD, with D3's dispersion, relaxed 32 placings of 2 pairs of endings, and has a work of separation of 2.56 J/m² for this one", "BaAgP ends, before relaxing and in one cell of its face, in Ag, P at 1.3 Å, Ba₂ at 2.6 Å", "GaN(100) is made neutral by a partly filled outer plane, and ends, before relaxing and in 2 cells of its face, in N, Ga₂ at 1.1 Å, N₂ at 2.2 Å"], "other_endings": ["in the same DFT with GaN ending in Ga, N₂ at 1.1 Å, Ga₂ at 2.2 Å, which ranks 0.83 J/m² behind: valence offset −1.14 eV, conduction offset +1.13 eV, dipole +0.58 eV and work of separation 1.56 J/m², with a bare ionisation energy of 5.38 eV for GaN and N–Ag nearest across (its joined cell's furthest atom, of Ag, moved 2.20 Å; less sure, for a field in a slab, next to no gap in the joined cell, a rearranged joined cell and the start of a reaction or of mixing)"], "bonding": "shortest distance across 1.72 Å (N–P, the film's atom first); contacts within 1.17 times their covalent radii and 0.7 Å of both atoms' shortest: N–P 2.5 per nm² at 1.72 Å, N–Ag 2.5 per nm² at 2.18 Å, Ga–Ag 5.0 per nm² at 2.49–2.66 Å, N–Ba 2.5 per nm² at 2.80 Å", "structure": {"cell_A": [[4.484, 0.0, 0.0], [0.0, 8.865, 0.0], [0.0, 0.0, 57.6]], "symbols": "Ag P Ba Ba Ag P Ag P Ba Ba Ag P Ag P Ba Ba Ag P Ag P Ba Ba Ag P Ag P Ba Ba Ag P Ag P Ba Ba P Ag N Ga Ga N N Ga Ga N N Ga Ga N N Ga Ga N N Ga Ga N N Ga Ga N N Ga Ga N N Ga Ga N N Ga Ga N N Ga Ga N N Ga Ga N N Ga Ga N N Ga Ga N N Ga Ga N N Ga Ga N N Ga Ga N N Ga Ga N N Ga Ga N", "substrate_atoms": 36, "positions_from_the_learned_potential_A": [[2.24, 6.65, 6.6], [0.0, 6.65, 7.56], [2.25, 0.03, 8.88], [2.24, 4.4, 8.88], [4.48, 6.65, 10.14], [0.0, 2.22, 10.1], [2.25, 2.22, 11.45], [2.24, 6.65, 11.4], [0.0, 0.0, 12.73], [0.0, 4.43, 12.73], [2.24, 6.65, 14.03], [2.24, 2.22, 14.03], [0.0, 2.22, 15.32], [0.0, 6.65, 15.32], [2.24, 0.0, 16.61], [2.24, 4.43, 16.61], [4.48, 6.65, 17.91], [4.48, 2.22, 17.91], [2.24, 2.22, 19.2], [2.24, 6.65, 19.2], [0.0, 0.0, 20.5], [0.0, 4.43, 20.5], [2.24, 6.65, 21.79], [2.24, 2.22, 21.79], [0.0, 2.22, 23.09], [0.0, 6.65, 23.09], [2.24, 0.0, 24.38], [2.24, 4.43, 24.38], [0.02, 6.54, 25.61], [4.44, 2.29, 25.77], [2.22, 2.41, 27.06], [2.28, 6.63, 26.86], [0.28, 8.7, 28.0], [4.33, 4.81, 28.63], [1.91, 2.31, 29.73], [2.81, 0.14, 30.25], [0.18, 5.39, 51.0], [3.68, 1.85, 49.78], [1.08, 4.42, 49.79], [2.38, 5.35, 48.67], [0.14, 3.14, 48.66], [1.27, 6.47, 47.52], [3.5, 4.24, 47.52], [0.14, 5.36, 46.4], [2.38, 3.14, 46.39], [3.51, 6.46, 45.26], [1.26, 4.25, 45.26], [2.39, 5.36, 44.12], [0.14, 3.14, 44.12], [1.26, 2.03, 42.99], [3.51, 4.25, 42.99], [0.14, 5.36, 41.85], [2.39, 3.14, 41.85], [3.51, 2.03, 40.72], [1.26, 4.25, 40.72], [2.39, 5.36, 39.58], [0.14, 3.14, 39.58], [1.26, 6.46, 38.45], [3.51, 4.25, 38.45], [0.14, 5.36, 37.31], [2.39, 3.14, 37.31], [3.51, 2.03, 36.18], [1.27, 4.24, 36.19], [2.4, 5.35, 35.07], [0.19, 3.11, 35.05], [1.3, 2.04, 33.88], [3.57, 4.25, 33.97], [0.16, 5.35, 32.8], [2.49, 3.15, 32.81], [3.31, 6.26, 31.63], [1.55, 4.47, 31.68], [0.66, 3.13, 30.56], [0.18, 0.96, 51.0], [3.68, 6.28, 49.78], [1.08, 8.85, 49.79], [2.38, 0.92, 48.67], [0.14, 7.57, 48.66], [1.27, 2.04, 47.52], [3.5, 8.67, 47.52], [0.14, 0.92, 46.4], [2.38, 7.57, 46.39], [3.51, 2.03, 45.26], [1.26, 8.68, 45.26], [2.39, 0.92, 44.12], [0.14, 7.57, 44.12], [1.26, 6.46, 42.99], [3.51, 8.68, 42.99], [0.14, 0.92, 41.85], [2.39, 7.57, 41.85], [3.51, 6.46, 40.72], [1.26, 8.68, 40.72], [2.39, 0.92, 39.58], [0.14, 7.57, 39.58], [1.26, 2.03, 38.45], [3.51, 8.68, 38.45], [0.14, 0.92, 37.31], [2.39, 7.57, 37.31], [3.5, 6.47, 36.19], [1.26, 8.68, 36.18], [2.37, 0.93, 35.05], [0.11, 7.59, 35.04], [1.24, 6.44, 33.98], [3.45, 8.7, 33.91], [0.12, 0.93, 32.73], [2.31, 7.56, 32.79], [3.71, 2.27, 31.58], [0.91, 8.36, 31.74], [4.32, 7.46, 30.46]], "relaxed_positions_A": [[2.24, 6.65, 6.6], [0.0, 6.65, 7.56], [2.25, 0.03, 8.88], [2.24, 4.4, 8.88], [4.48, 6.65, 10.14], [0.0, 2.22, 10.1], [2.25, 2.22, 11.45], [2.24, 6.65, 11.4], [0.0, 0.0, 12.73], [0.0, 4.43, 12.73], [2.24, 6.65, 14.03], [2.24, 2.22, 14.03], [0.0, 2.22, 15.32], [0.0, 6.65, 15.32], [2.24, 0.0, 16.61], [2.24, 4.43, 16.61], [4.48, 6.65, 17.91], [4.48, 2.22, 17.91], [2.24, 2.22, 19.2], [2.24, 6.65, 19.2], [0.0, 0.0, 20.5], [0.0, 4.43, 20.5], [2.24, 6.65, 21.79], [2.24, 2.22, 21.79], [0.0, 2.22, 23.09], [0.0, 6.65, 23.09], [2.24, 0.0, 24.38], [2.24, 4.43, 24.38], [0.02, 6.55, 25.6], [4.45, 2.28, 25.78], [2.23, 2.41, 27.1], [2.28, 6.6, 26.87], [0.26, 8.7, 27.99], [4.41, 4.87, 28.63], [1.91, 2.29, 29.74], [2.8, 0.12, 30.25], [0.19, 5.39, 51.01], [3.7, 1.84, 49.79], [1.1, 4.42, 49.8], [2.4, 5.35, 48.68], [0.15, 3.14, 48.67], [1.29, 6.47, 47.53], [3.51, 4.23, 47.53], [0.16, 5.35, 46.41], [2.4, 3.13, 46.4], [3.52, 6.46, 45.27], [1.28, 4.24, 45.27], [2.4, 5.35, 44.13], [0.16, 3.14, 44.13], [1.28, 2.03, 43.0], [3.52, 4.24, 43.0], [0.16, 5.35, 41.86], [2.4, 3.14, 41.86], [3.52, 2.03, 40.73], [1.28, 4.24, 40.73], [2.4, 5.35, 39.59], [0.16, 3.14, 39.59], [1.28, 6.46, 38.46], [3.52, 4.24, 38.46], [0.16, 5.35, 37.32], [2.4, 3.14, 37.32], [3.52, 2.02, 36.18], [1.29, 4.23, 36.2], [2.41, 5.35, 35.08], [0.2, 3.11, 35.06], [1.31, 2.02, 33.87], [3.58, 4.24, 33.97], [0.17, 5.34, 32.82], [2.51, 3.14, 32.83], [3.32, 6.25, 31.63], [1.55, 4.45, 31.72], [0.65, 3.14, 30.56], [0.19, 0.95, 51.01], [3.7, 6.28, 49.79], [1.1, 8.85, 49.8], [2.4, 0.91, 48.68], [0.15, 7.57, 48.67], [1.29, 2.04, 47.53], [3.51, 8.67, 47.53], [0.16, 0.92, 46.41], [2.4, 7.57, 46.4], [3.52, 2.03, 45.27], [1.28, 8.68, 45.27], [2.4, 0.92, 44.13], [0.16, 7.57, 44.13], [1.28, 6.46, 43.0], [3.52, 8.68, 43.0], [0.16, 0.92, 41.86], [2.4, 7.57, 41.86], [3.52, 6.46, 40.73], [1.28, 8.68, 40.73], [2.4, 0.92, 39.59], [0.16, 7.57, 39.59], [1.28, 2.03, 38.46], [3.52, 8.68, 38.46], [0.16, 0.92, 37.32], [2.4, 7.57, 37.32], [3.52, 6.47, 36.2], [1.27, 8.68, 36.19], [2.38, 0.92, 35.05], [0.12, 7.59, 35.05], [1.24, 6.44, 33.98], [3.46, 8.69, 33.9], [0.12, 0.93, 32.73], [2.32, 7.55, 32.8], [3.69, 2.27, 31.55], [0.9, 8.35, 31.74], [4.32, 7.44, 30.45]], "largest_force_eV_per_A": 0.041}, "notes_on_the_results": {"warnings": ["Alone, the slab of GaN has states deep in its gap, as a face that isn't fully reconstructed does. Its bare levels, the dipole and the work may therefore be far from a real surface's, and so may the line-up where the crystals hardly bond.", "The joined cell has rearranged, moving an atom of Ag in BaAgP by 2.8 Å, and another search could end elsewhere.", "The crystals have begun to react or mix, and the values include that. These atoms have lost at least half of their shortest bonds to their own crystal, and are bonded to the other: 1 Ag of BaAgP (from P to N)."]}, "run_times": ["structure search with the learned potential PET-MAD and D3 (108 atoms): 337 s on 16 vCPUs (AMD EPYC).", "r²SCAN+rVV10 potentials and edges of a bulk crystal in our DFT code, 2 runs (2 to 6 atoms): 6 to 8 s each on 16 vCPUs (AMD EPYC).", "HSE06 band edges of a bulk crystal in our DFT code, 2 runs (2 to 6 atoms): 4 to 8 s each on 16 vCPUs (AMD EPYC).", "r²SCAN+rVV10 relaxation of a slab in our DFT code, 5 runs (36 to 108 atoms): 49 to 1,017 s each on 16 vCPUs (AMD EPYC, Intel Xeon).", "r²SCAN+rVV10 single point of a slab in our DFT code, 5 runs (36 to 108 atoms): 76 to 424 s each on 16 vCPUs (AMD EPYC, Intel Xeon)."]}